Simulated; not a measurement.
{"formula": "SrNb6Sn6", "space_group": "P6/mmm", "property": "orbital make-up of the electronic states", "method": {"name": "r²SCAN, with Löwdin's projections of the states", "program": "our DFT code", "known_error": "In our tests on 61 crystals, our DFT code and VASP agreed within 0.05 eV on a centre and 1 point on a share nine times in ten, but another choice of orbitals often changes a share by 10 to 60% of itself, and typically moves a centre by 0.1 eV, or by 0.3 for an early metal's d and 0.7 for a metal's p."}, "notes": ["Our DFT code projects the states on free atoms' orbitals, made orthogonal by Löwdin's method, and our own script averages over energy, so counts and shares are approximate.", "A shell's centre is the mean energy of the middle 80% of its filled states, over all its element's atoms, and its marks are the means around their 10% and 90% points. Its count includes its share of the bonds, so a formally empty shell has one too.", "Energies are from the Fermi level, and states are counted down to −17 eV. A shell may have gaps between its marks, so its centre is a mean and needn't be a level. Weight in a distant band can pull a mark far out, and the centre too.", "Densities of states are of both spins, and are converged to about 5%, except beside narrow peaks and in dips. Those at the Fermi level are averaged over about 0.1 eV, so beside a steep edge they take in its tail.", "The rest of the states lies in shells that aren't named, such as most elements' outer s, or in no orbital, as between the atoms. Most metals' empty p shells aren't projected on, so their neighbours' counts and shares take in part of that weight.", "The empty d shell of Sr is projected on for the shares, and not for the counts.", "The d shell of Sr is wide enough to take in part of the neighbours' states, so its weight at the Fermi level can be too high.", "These states are calculated without spin–orbit coupling, which would split Sn 5p."], "structure": {"cell": {"a": 5.818, "c": 9.726}, "sites": [["Sr", "1a", 0, 0, 0], ["Nb", "6i", 0.5, 0, 0.2521], ["Sn", "2c", "1/3", "2/3", 0], ["Sn", "2d", "1/3", "2/3", 0.5], ["Sn", "2e", 0, 0, 0.3183]], "relaxed_in": "r²SCAN", "starting_structure": "a guess, made by putting other elements into another crystal's structure, and relaxing or resizing it with learned potentials"}, "values": {"filled_shells": {"Nb 4d": {"electrons_per_atom": 4.3, "centre_eV": -1.81, "lower_mark_eV": -4.7, "upper_mark_eV": -0.4}, "Sn 5s": {"electrons_per_atom": 1.4, "centre_eV": -7.48, "lower_mark_eV": -9.0, "upper_mark_eV": -4.4}, "Sn 5p": {"electrons_per_atom": 2.8, "centre_eV": -2.46, "lower_mark_eV": -5.1, "upper_mark_eV": -0.7}}, "states_at_the_fermi_level_per_eV_per_atom": 0.45, "mean_states_per_eV_per_atom_in_ranges_from_the_fermi_level": {"−1.5 to 0 eV": 0.92, "−0.3 to 0 eV": 0.67, "0 to 0.3 eV": 0.29, "0 to 1.5 eV": 0.49}, "shares_at_the_fermi_level_percent": {"Nb 4d": 70, "Sn 5p": 20, "Sr 4d": 5, "Sn 5s": 2, "the rest": 4}, "states_at_the_fermi_level_per_eV_per_atom_of_its_element": {"Sr 4d": 0.3, "Nb 4d": 0.67, "Sn 5s": 0.019, "Sn 5p": 0.19}}, "ground_state": {"method": "r²SCAN", "program": "our DFT code", "energy_above_hull_meV_per_atom": 29, "magnetic_order": "none"}, "notes_on_the_results": {"notes": ["Within 1.5 eV of the Fermi level the density of states, per eV and atom and averaged over about 0.1 eV, is highest (1.34) at −1.45 eV. It stays above half of that from −2.23 to −0.12 eV, which reaches beyond those 1.5 eV. Within 1.5 eV of the Fermi level it is lowest (0.21) at +0.25 eV."]}, "run_times": {"this_property": ["Our DFT code, r²SCAN single point with density of states, 2 runs (13 atoms, 196 k-points, 1,183-point k-mesh for the density of states): 18 to 22 s each on 16 vCPUs (AMD EPYC).", "Of these, the runs added for the analysis of the shells (methods run: r²SCAN) used 5.9 vCPU-minutes.", "Of these, the runs added for the analysis of the Fermi level (methods run: r²SCAN) used 4.8 vCPU-minutes.", "A calculation may also rest on runs that weren't added for it."]}}